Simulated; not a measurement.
{"series": "One layer of PtSe₂ on one polar layer", "what_changes": "the polar layer, and with it that layer's strain", "about": "These values are gathered from the members' own records, and the series may have further members that aren't given here. A pair of members is compared in the methods that have both. The methods disagree on it if two put it in opposite orders, each by more than any stated margin, and it's otherwise too close to tell if one is within that margin. Signs are counted likewise. A percentage is null where the mean size is within the margin. Agreement between methods doesn't show that they're right.", "quantities": [{"quantity": "the change in energy as the polar layer's dipole turns towards the semiconductor, in meV/Å²", "methods_and_checks": ["Plane-wave PAW DFT in VASP, for free-standing layers with static nuclei, each in its method's own structure. Any values in HSE06 or the RPA are instead single points on the r²SCAN+rVV10 structures. Each layer's type of structure is assumed, and it may never have been made in that form. These junctions weren't checked against measurements."], "members": [{"member": "CuBiP₂Se₆, strained by −2.62%", "note": "Its own record lists a doubt.", "r²SCAN+rVV10": -0.41, "rev-vdW-DF2": -0.38, "optB86b-vdW": -0.35, "HSE06-D3(BJ)": -2.05}, {"member": "CuBiP₂S₆, strained by +2.18%", "note": "Its own record lists a doubt.", "r²SCAN+rVV10": -1.67, "rev-vdW-DF2": -1.84, "optB86b-vdW": -1.83, "HSE06-D3(BJ)": -4.49}, {"member": "CuGaP₂Se₆, strained by +1.1%", "note": "Its own record lists a doubt.", "rev-vdW-DF2": -1.27, "optB86b-vdW": -1.18, "HSE06-D3(BJ)": -3.8}, {"member": "CuInP₂Se₆, strained by −0.46%", "note": "Its own record lists a doubt.", "r²SCAN+rVV10": -1.05, "rev-vdW-DF2": -0.56, "optB86b-vdW": -0.63, "HSE06-D3(BJ)": -2.66}, {"r²SCAN+rVV10": 0.22, "rev-vdW-DF2": 0.89, "optB86b-vdW": 0.77, "HSE06-D3(BJ)": 1.07}, {"member": "α-In₂Se₃-type Ga₂Se₃, strained by −2.36%", "r²SCAN+rVV10": 1.21, "rev-vdW-DF2": 1.98, "optB86b-vdW": 1.82, "HSE06-D3(BJ)": 2.09}, {"r²SCAN+rVV10": 1.21, "rev-vdW-DF2": 2.43, "optB86b-vdW": 2.21, "HSE06-D3(BJ)": 1.79}, {"r²SCAN+rVV10": 0.85, "rev-vdW-DF2": 1.28, "optB86b-vdW": 1.21, "HSE06-D3(BJ)": 1.5}]}, {"quantity": "the change in the potential's step as the polar layer's dipole turns towards the semiconductor, in V", "methods_and_checks": ["Plane-wave PAW DFT in VASP, for free-standing layers with static nuclei, each in its method's own structure. Any values in HSE06 or the RPA are instead single points on the r²SCAN+rVV10 structures. Each layer's type of structure is assumed, and it may never have been made in that form. These junctions weren't checked against measurements."], "members": [{"member": "CuBiP₂Se₆, strained by −2.62%", "note": "Its own record lists a doubt.", "r²SCAN+rVV10": 0.512, "rev-vdW-DF2": 0.522, "optB86b-vdW": 0.523, "HSE06-D3(BJ)": 0.53}, {"member": "CuBiP₂S₆, strained by +2.18%", "note": "Its own record lists a doubt.", "r²SCAN+rVV10": 0.607, "rev-vdW-DF2": 0.632, "optB86b-vdW": 0.622, "HSE06-D3(BJ)": 0.645}, {"member": "CuGaP₂Se₆, strained by +1.1%", "note": "Its own record lists a doubt.", "r²SCAN+rVV10": 0.738, "rev-vdW-DF2": 0.723, "optB86b-vdW": 0.737, "HSE06-D3(BJ)": 0.765}, {"member": "CuInP₂Se₆, strained by −0.46%", "note": "Its own record lists a doubt.", "r²SCAN+rVV10": 0.677, "rev-vdW-DF2": 0.548, "optB86b-vdW": 0.551, "HSE06-D3(BJ)": 0.684}, {"r²SCAN+rVV10": 3.973, "rev-vdW-DF2": 3.521, "optB86b-vdW": 3.547, "HSE06-D3(BJ)": 4.026}, {"member": "α-In₂Se₃-type Ga₂Se₃, strained by −2.36%", "r²SCAN+rVV10": 2.568, "rev-vdW-DF2": 2.137, "optB86b-vdW": 2.164, "HSE06-D3(BJ)": 2.708}, {"r²SCAN+rVV10": 2.875, "rev-vdW-DF2": 2.399, "optB86b-vdW": 2.435, "HSE06-D3(BJ)": 3.07}, {"r²SCAN+rVV10": 1.955, "rev-vdW-DF2": 1.584, "optB86b-vdW": 1.602, "HSE06-D3(BJ)": 2.038}], "agreement": {"margin": 0.01, "all methods": {"on_each_member's_sign": {"agree": 8, "disagree": 0}, "on_each_pair's_order": {"agree": 27, "disagree": 1}}, "rev-vdW-DF2 against r²SCAN+rVV10": {"on_each_member's_sign": {"agree": 8, "disagree": 0}, "on_each_pair's_order": {"agree": 27, "disagree": 1}, "mean_difference": -0.23, "mean_absolute_difference_as_percent_of_the_mean_size": 13.7, "mean_absolute_difference_in_changes_between_members_as_percent_of_their_mean_size": 17.2}, "optB86b-vdW against r²SCAN+rVV10": {"on_each_member's_sign": {"agree": 8, "disagree": 0}, "on_each_pair's_order": {"agree": 27, "disagree": 1}, "mean_difference": -0.215, "mean_absolute_difference_as_percent_of_the_mean_size": 12.8, "mean_absolute_difference_in_changes_between_members_as_percent_of_their_mean_size": 16.0}, "HSE06-D3(BJ) against r²SCAN+rVV10": {"on_each_member's_sign": {"agree": 8, "disagree": 0}, "on_each_pair's_order": {"agree": 28, "disagree": 0}, "mean_difference": 0.0701, "mean_absolute_difference_as_percent_of_the_mean_size": 4.0, "mean_absolute_difference_in_changes_between_members_as_percent_of_their_mean_size": 5.0}}}, {"quantity": "the rise of the mean electrostatic potential at the semiconductor's atoms against the polar layer's as the polar layer's dipole turns towards the semiconductor, in V", "methods_and_checks": ["Plane-wave PAW DFT in VASP, for free-standing layers with static nuclei, each in its method's own structure. Any values in HSE06 or the RPA are instead single points on the r²SCAN+rVV10 structures. Each layer's type of structure is assumed, and it may never have been made in that form. These junctions weren't checked against measurements."], "members": [{"member": "CuBiP₂Se₆, strained by −2.62%", "note": "Its own record lists a doubt.", "r²SCAN+rVV10": 0.213, "rev-vdW-DF2": 0.216, "optB86b-vdW": 0.212, "HSE06": 0.23}, {"member": "CuBiP₂S₆, strained by +2.18%", "note": "Its own record lists a doubt.", "r²SCAN+rVV10": 0.346, "rev-vdW-DF2": 0.4, "optB86b-vdW": 0.387, "HSE06": 0.38}, {"member": "CuGaP₂Se₆, strained by +1.1%", "note": "Its own record lists a doubt.", "r²SCAN+rVV10": 0.393, "rev-vdW-DF2": 0.451, "rev-vdW-DF2 with spin–orbit coupling": 0.445, "optB86b-vdW": 0.459, "HSE06": 0.421}, {"member": "CuInP₂Se₆, strained by −0.46%", "note": "Its own record lists a doubt.", "r²SCAN+rVV10": 0.308, "rev-vdW-DF2": 0.234, "rev-vdW-DF2 with spin–orbit coupling": 0.231, "optB86b-vdW": 0.235, "HSE06": 0.315}, {"r²SCAN+rVV10": 1.986, "rev-vdW-DF2": 1.755, "rev-vdW-DF2 with spin–orbit coupling": 1.747, "optB86b-vdW": 1.769, "HSE06": 2.023}, {"member": "α-In₂Se₃-type Ga₂Se₃, strained by −2.36%", "r²SCAN+rVV10": 1.237, "rev-vdW-DF2": 1.0, "rev-vdW-DF2 with spin–orbit coupling": 0.989, "optB86b-vdW": 1.016, "HSE06": 1.326}, {"r²SCAN+rVV10": 1.373, "rev-vdW-DF2": 1.084, "rev-vdW-DF2 with spin–orbit coupling": 1.07, "optB86b-vdW": 1.105, "HSE06": 1.494}, {"r²SCAN+rVV10": 0.945, "rev-vdW-DF2": 0.751, "rev-vdW-DF2 with spin–orbit coupling": 0.715, "optB86b-vdW": 0.761, "HSE06": 1.001}], "agreement": {"margin": 0.01, "all methods": {"on_each_member's_sign": {"agree": 8, "disagree": 0}, "on_each_pair's_order": {"agree": 28, "disagree": 0}}, "rev-vdW-DF2 against r²SCAN+rVV10": {"on_each_member's_sign": {"agree": 8, "disagree": 0}, "on_each_pair's_order": {"agree": 28, "disagree": 0}, "mean_difference": -0.114, "mean_absolute_difference_as_percent_of_the_mean_size": 16.8, "mean_absolute_difference_in_changes_between_members_as_percent_of_their_mean_size": 22.5}, "optB86b-vdW against r²SCAN+rVV10": {"on_each_member's_sign": {"agree": 8, "disagree": 0}, "on_each_pair's_order": {"agree": 28, "disagree": 0}, "mean_difference": -0.107, "mean_absolute_difference_as_percent_of_the_mean_size": 15.7, "mean_absolute_difference_in_changes_between_members_as_percent_of_their_mean_size": 21.0}, "HSE06 against r²SCAN+rVV10": {"on_each_member's_sign": {"agree": 8, "disagree": 0}, "on_each_pair's_order": {"agree": 28, "disagree": 0}, "mean_difference": 0.0486, "mean_absolute_difference_as_percent_of_the_mean_size": 5.7, "mean_absolute_difference_in_changes_between_members_as_percent_of_their_mean_size": 5.9}, "rev-vdW-DF2 with spin–orbit coupling against r²SCAN+rVV10": {"on_each_member's_sign": {"agree": 6, "disagree": 0}, "on_each_pair's_order": {"agree": 15, "disagree": 0}, "mean_difference": -0.174, "mean_absolute_difference_as_percent_of_the_mean_size": 18.4, "mean_absolute_difference_in_changes_between_members_as_percent_of_their_mean_size": 19.8}}}, {"quantity": "the gap with the dipole towards the semiconductor, in eV", "methods_and_checks": ["Plane-wave PAW DFT in VASP, for free-standing layers with static nuclei, each in its method's own structure. Any values in HSE06 or the RPA are instead single points on the r²SCAN+rVV10 structures. Each layer's type of structure is assumed, and it may never have been made in that form. These junctions weren't checked against measurements."], "members": [{"member": "CuBiP₂Se₆, strained by −2.62%", "note": "Its own record lists a doubt.", "r²SCAN+rVV10": 1.308, "rev-vdW-DF2": 1.071, "optB86b-vdW": 1.097, "HSE06": 1.729}, {"member": "CuBiP₂S₆, strained by +2.18%", "note": "Its own record lists a doubt.", "r²SCAN+rVV10": 1.495, "rev-vdW-DF2": 1.147, "optB86b-vdW": 1.179, "HSE06": 1.942}, {"member": "CuGaP₂Se₆, strained by +1.1%", "note": "Its own record lists a doubt.", "r²SCAN+rVV10": 1.339, "rev-vdW-DF2": 0.957, "rev-vdW-DF2 with spin–orbit coupling": 0.876, "optB86b-vdW": 0.977, "HSE06": 1.83}, {"member": "CuInP₂Se₆, strained by −0.46%", "note": "Its own record lists a doubt.", "r²SCAN+rVV10": 1.458, "rev-vdW-DF2": 1.054, "rev-vdW-DF2 with spin–orbit coupling": 0.931, "optB86b-vdW": 1.079, "HSE06": 1.936}, {"r²SCAN+rVV10": 0.524, "rev-vdW-DF2": 0.413, "optB86b-vdW": 0.415, "HSE06": 0.938}, {"member": "α-In₂Se₃-type Ga₂Se₃, strained by −2.36%", "r²SCAN+rVV10": 0.678, "rev-vdW-DF2": 0.551, "rev-vdW-DF2 with spin–orbit coupling": 0.54, "optB86b-vdW": 0.561, "HSE06": 1.061}, {"r²SCAN+rVV10": 1.59, "rev-vdW-DF2": 1.298, "rev-vdW-DF2 with spin–orbit coupling": 1.16, "optB86b-vdW": 1.317, "HSE06": 1.966}, {"r²SCAN+rVV10": 0.422, "HSE06": 0.752}]}, {"quantity": "the gap with the dipole away from the semiconductor, in eV", "methods_and_checks": ["Plane-wave PAW DFT in VASP, for free-standing layers with static nuclei, each in its method's own structure. Any values in HSE06 or the RPA are instead single points on the r²SCAN+rVV10 structures. Each layer's type of structure is assumed, and it may never have been made in that form. These junctions weren't checked against measurements."], "members": [{"member": "CuBiP₂Se₆, strained by −2.62%", "note": "Its own record lists a doubt.", "r²SCAN+rVV10": 1.45, "rev-vdW-DF2": 1.065, "optB86b-vdW": 1.098, "HSE06": 1.889}, {"member": "CuBiP₂S₆, strained by +2.18%", "note": "Its own record lists a doubt.", "r²SCAN+rVV10": 1.563, "rev-vdW-DF2": 1.245, "optB86b-vdW": 1.266, "HSE06": 1.912}, {"member": "CuGaP₂Se₆, strained by +1.1%", "note": "Its own record lists a doubt.", "r²SCAN+rVV10": 0.951, "rev-vdW-DF2": 0.483, "optB86b-vdW": 0.508, "HSE06": 1.368}, {"member": "CuInP₂Se₆, strained by −0.46%", "note": "Its own record lists a doubt.", "r²SCAN+rVV10": 1.287, "rev-vdW-DF2": 0.707, "rev-vdW-DF2 with spin–orbit coupling": 0.593, "optB86b-vdW": 0.739, "HSE06": 1.692}, {"r²SCAN+rVV10": 1.001, "rev-vdW-DF2": 0.711, "rev-vdW-DF2 with spin–orbit coupling": 0.577, "optB86b-vdW": 0.723, "HSE06": 1.262}, {"member": "α-In₂Se₃-type Ga₂Se₃, strained by −2.36%", "r²SCAN+rVV10": 0.985, "rev-vdW-DF2": 0.595, "rev-vdW-DF2 with spin–orbit coupling": 0.487, "optB86b-vdW": 0.616, "HSE06": 1.378}, {"r²SCAN+rVV10": 0.687, "HSE06": 0.957}, {"r²SCAN+rVV10": 0.862, "rev-vdW-DF2": 0.555, "optB86b-vdW": 0.579, "HSE06": 1.193}]}, {"quantity": "the rise of the semiconductor's valence edge against the polar layer's as the polar layer's dipole turns towards the semiconductor, in eV", "methods_and_checks": ["Plane-wave PAW DFT in VASP, for free-standing layers with static nuclei, each in its method's own structure. Any values in HSE06 or the RPA are instead single points on the r²SCAN+rVV10 structures. Each layer's type of structure is assumed, and it may never have been made in that form. These junctions weren't checked against measurements."], "members": [{"member": "CuBiP₂S₆, strained by +2.18%", "note": "Its own record lists a doubt.", "HSE06": -0.286}, {"member": "CuGaP₂Se₆, strained by +1.1%", "note": "Its own record lists a doubt.", "r²SCAN+rVV10": -0.265, "HSE06": -0.326}, {"member": "CuInP₂Se₆, strained by −0.46%", "note": "Its own record lists a doubt.", "r²SCAN+rVV10": -0.289, "rev-vdW-DF2": -0.289, "rev-vdW-DF2 with spin–orbit coupling": -0.254, "optB86b-vdW": -0.283, "HSE06": -0.294}, {"HSE06": -2.037}, {"member": "α-In₂Se₃-type Ga₂Se₃, strained by −2.36%", "r²SCAN+rVV10": -1.274, "HSE06": -1.35}, {"r²SCAN+rVV10": -1.393, "rev-vdW-DF2 with spin–orbit coupling": -1.175, "HSE06": -1.516}], "agreement": {"margin": 0.02, "all methods": {"on_each_member's_sign": {"agree": 4, "disagree": 0}, "on_each_pair's_order": {"agree": 5, "disagree": 1}}, "r²SCAN+rVV10 against HSE06": {"on_each_member's_sign": {"agree": 4, "disagree": 0}, "on_each_pair's_order": {"agree": 5, "disagree": 1}, "mean_difference": 0.0663, "mean_absolute_difference_as_percent_of_the_mean_size": 7.6, "mean_absolute_difference_in_changes_between_members_as_percent_of_their_mean_size": 7.9}, "rev-vdW-DF2 with spin–orbit coupling against HSE06": {"on_each_member's_sign": {"agree": 2, "disagree": 0}, "on_each_pair's_order": {"agree": 1, "disagree": 0}, "mean_difference": 0.19, "mean_absolute_difference_as_percent_of_the_mean_size": 21.0, "mean_absolute_difference_in_changes_between_members_as_percent_of_their_mean_size": 24.6}}}, {"quantity": "the rise of the semiconductor's conduction edge against the polar layer's as the polar layer's dipole turns towards the semiconductor, in eV", "methods_and_checks": ["Plane-wave PAW DFT in VASP, for free-standing layers with static nuclei, each in its method's own structure. Any values in HSE06 or the RPA are instead single points on the r²SCAN+rVV10 structures. Each layer's type of structure is assumed, and it may never have been made in that form. These junctions weren't checked against measurements."], "members": [{"member": "CuGaP₂Se₆, strained by +1.1%", "note": "Its own record lists a doubt.", "r²SCAN+rVV10": -0.489, "rev-vdW-DF2": -0.66, "rev-vdW-DF2 with spin–orbit coupling": -0.659, "optB86b-vdW": -0.655, "HSE06": -0.513}, {"member": "CuInP₂Se₆, strained by −0.46%", "note": "Its own record lists a doubt.", "r²SCAN+rVV10": -0.364, "HSE06": -0.368}, {"r²SCAN+rVV10": -1.983}, {"member": "α-In₂Se₃-type Ga₂Se₃, strained by −2.36%", "rev-vdW-DF2 with spin–orbit coupling": -0.93}, {"r²SCAN+rVV10": -1.43, "HSE06": -1.588}, {"r²SCAN+rVV10": -1.026, "rev-vdW-DF2": -0.91, "optB86b-vdW": -0.913, "HSE06": -1.057}], "agreement": {"margin": 0.02, "all methods": {"on_each_member's_sign": {"agree": 4, "disagree": 0}, "on_each_pair's_order": {"agree": 6, "disagree": 0}}, "HSE06 against r²SCAN+rVV10": {"on_each_member's_sign": {"agree": 4, "disagree": 0}, "on_each_pair's_order": {"agree": 6, "disagree": 0}, "mean_difference": -0.0543, "mean_absolute_difference_as_percent_of_the_mean_size": 6.6, "mean_absolute_difference_in_changes_between_members_as_percent_of_their_mean_size": 12.6}, "rev-vdW-DF2 against r²SCAN+rVV10": {"on_each_member's_sign": {"agree": 2, "disagree": 0}, "on_each_pair's_order": {"agree": 1, "disagree": 0}, "mean_difference": -0.0275, "mean_absolute_difference_as_percent_of_the_mean_size": 18.9, "mean_absolute_difference_in_changes_between_members_as_percent_of_their_mean_size": 53.4}, "optB86b-vdW against r²SCAN+rVV10": {"on_each_member's_sign": {"agree": 2, "disagree": 0}, "on_each_pair's_order": {"agree": 1, "disagree": 0}, "mean_difference": -0.0265, "mean_absolute_difference_as_percent_of_the_mean_size": 18.4, "mean_absolute_difference_in_changes_between_members_as_percent_of_their_mean_size": 52.0}}}]}